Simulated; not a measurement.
{"material": "amorphous Si₅₈Al₂₃Mg₁₉ oxide", "family": "silicate, aluminate and oxynitride glasses", "design": {"Al": 23, "Mg": 19, "Sr": 0, "La": 0, "Y": 0, "Sc": 0, "Ta": 0, "Ti": 0, "nitrogen": 0}, "nominal_atomic_percent": {"Si": 21.52, "Al": 8.53, "Mg": 7.05, "O": 62.89}, "method": "One small cell of this glass, which a learned potential quenched from the melt. r²SCAN in the DFT code relaxed the atoms without spin, in a cell whose volume the potential had set, and HSE06 was run on the result. A gap lies between a cell's highest filled and lowest empty levels at Γ, so tail and defect states count. The formation energy is from the elements' crystals and O₂ and N₂ molecules, with no correction. The quench is many orders of magnitude faster than any real melt's, and the glass has no hydrogen or pores, so a deposited film may be denser or lighter. This composition may crystallise or unmix when it is really melted.", "check_against_measurements": "None of these values has been checked against measurements.", "atoms_in_the_cell": {"Al": 8, "Mg": 5, "O": 51, "Si": 17}, "shows_crystalline_order": false, "formation_energy_ev_per_atom": -2.963, "r2scan_gap_ev": 4.831, "hse06_gap_ev": 5.934, "relaxation": {"converged": true, "steps": 5, "energy_change_ev": -0.085, "largest_force_left_ev_per_angstrom": 0.064}, "structure_from_the_learned_potential": {"cubic_cell_side_angstrom": 10.31, "positions_angstrom": {"Al": [[1.832, 8.008, 2.323], [6.762, 5.826, 1.969], [9.844, 1.372, 7.921], [1.051, 2.075, 5.55], [3.351, 1.025, 4.373], [4.397, 1.486, 8.961], [7.427, 5.108, 7.262], [3.321, 4.126, 5.518]], "Mg": [[8.263, 9.916, 6.179], [5.022, 3.302, 2.97], [8.681, 8.801, 3.094], [9.627, 4.055, 9.768], [2.705, 3.15, 0.278]], "O": [[7.713, 7.552, 9.388], [0.52, 0.023, 8.399], [7.74, 3.478, 6.696], [3.205, 4.63, 3.845], [5.901, 6.48, 0.666], [7.18, 1.13, 5.429], [0.98, 2.421, 7.352], [10.058, 5.297, 2.869], [2.498, 8.492, 8.639], [4.429, 9.784, 4.527], [10.296, 7.753, 8.766], [7.608, 0.341, 0.411], [7.034, 10.178, 3.082], [6.225, 5.64, 8.424], [1.743, 8.34, 4.02], [5.124, 7.096, 4.494], [4.279, 0.053, 8.021], [5.139, 1.657, 4.107], [2.297, 4.611, 6.846], [6.488, 9.195, 5.416], [1.586, 0.412, 5.007], [9.565, 9.324, 4.736], [7.744, 4.449, 1.512], [4.018, 4.131, 1.446], [9.567, 2.799, 1.988], [6.05, 5.04, 3.379], [5.114, 8.039, 9.072], [6.115, 1.789, 9.178], [8.921, 5.433, 8.28], [3.017, 1.236, 2.669], [2.637, 9.252, 1.429], [0.034, 7.904, 2.041], [9.58, 6.029, 0.32], [8.055, 3.117, 4.035], [4.974, 4.604, 5.723], [0.547, 3.187, 4.304], [3.358, 1.274, 0.118], [3.436, 2.905, 8.537], [1.612, 3.891, 1.884], [6.72, 2.185, 1.992], [8.057, 7.001, 2.419], [5.094, 0.026, 1.442], [9.499, 1.634, 6.023], [2.482, 6.434, 1.969], [1.265, 3.943, 9.401], [0.975, 8.588, 6.513], [8.912, 2.263, 9.252], [2.879, 2.412, 5.388], [7.182, 5.992, 5.753], [4.196, 8.159, 6.664], [8.179, 0.344, 7.998]], "Si": [[6.576, 0.574, 1.631], [3.458, 0.302, 1.432], [8.121, 2.471, 5.538], [0.315, 3.757, 2.853], [0.879, 9.211, 5.029], [9.118, 6.776, 9.194], [7.598, 1.198, 9.272], [2.886, 4.938, 2.309], [6.179, 6.87, 9.453], [5.008, 8.443, 5.335], [4.02, 8.794, 8.162], [9.55, 6.496, 1.906], [8.008, 3.149, 2.399], [5.854, 5.665, 4.9], [2.018, 3.544, 8.01], [6.075, 0.344, 4.466], [1.004, 8.844, 8.113]]}}, "structure_relaxed_by_dft": {"cubic_cell_side_angstrom": 10.31, "positions_angstrom": {"Al": [[1.847, 8.004, 2.312], [6.739, 5.824, 1.964], [9.857, 1.363, 7.925], [1.06, 2.08, 5.56], [3.34, 1.023, 4.372], [4.39, 1.492, 8.944], [7.409, 5.111, 7.258], [3.319, 4.144, 5.531]], "Mg": [[8.246, 9.901, 6.179], [4.982, 3.32, 2.999], [8.669, 8.761, 3.107], [9.634, 4.067, 9.717], [2.724, 3.168, 0.269]], "O": [[7.714, 7.547, 9.393], [0.535, 0.015, 8.396], [7.731, 3.474, 6.697], [3.232, 4.61, 3.841], [5.88, 6.484, 0.666], [7.176, 1.137, 5.427], [0.983, 2.415, 7.358], [10.052, 5.289, 2.866], [2.503, 8.491, 8.647], [4.44, 9.79, 4.528], [10.288, 7.755, 8.769], [7.626, 0.333, 0.424], [7.036, 10.169, 3.078], [6.21, 5.657, 8.41], [1.751, 8.361, 4.008], [5.117, 7.099, 4.488], [4.273, 0.056, 8.005], [5.137, 1.658, 4.102], [2.276, 4.614, 6.845], [6.49, 9.195, 5.412], [1.575, 0.413, 5.021], [9.564, 9.314, 4.733], [7.726, 4.448, 1.511], [4.023, 4.144, 1.445], [9.565, 2.806, 1.997], [6.048, 5.044, 3.392], [5.115, 8.059, 9.077], [6.122, 1.762, 9.185], [8.911, 5.434, 8.284], [3.006, 1.237, 2.668], [2.654, 9.249, 1.408], [0.031, 7.892, 2.054], [9.582, 6.012, 0.318], [8.059, 3.134, 4.043], [4.981, 4.611, 5.742], [0.562, 3.195, 4.307], [3.355, 1.278, 0.112], [3.438, 2.919, 8.533], [1.618, 3.883, 1.887], [6.736, 2.195, 1.996], [8.057, 6.983, 2.401], [5.101, 0.062, 1.436], [9.497, 1.631, 6.023], [2.483, 6.424, 1.973], [1.264, 3.932, 9.397], [0.971, 8.576, 6.512], [8.904, 2.263, 9.244], [2.892, 2.41, 5.4], [7.178, 6.011, 5.753], [4.202, 8.152, 6.663], [8.203, 0.32, 8.007]], "Si": [[6.583, 0.591, 1.637], [3.454, 0.313, 1.424], [8.125, 2.474, 5.541], [0.323, 3.752, 2.856], [0.881, 9.208, 5.029], [9.114, 6.774, 9.199], [7.61, 1.174, 9.269], [2.893, 4.933, 2.309], [6.169, 6.879, 9.451], [5.003, 8.445, 5.334], [4.018, 8.795, 8.157], [9.551, 6.484, 1.901], [8.015, 3.16, 2.41], [5.85, 5.67, 4.909], [2.018, 3.546, 8.009], [6.068, 0.345, 4.472], [1.012, 8.831, 8.112]]}}, "run_times": ["a learned potential's quench at 7 K/ps in LAMMPS, 4 melts to a run, 4 runs (399 atoms): 3,526 to 3,599 s each on 4 vCPUs (AMD EPYC).", "a learned potential's quench of 6 small cells in LAMMPS (78 atoms): 188 s on 4 vCPUs (AMD EPYC).", "r²SCAN relaxation, 6 runs (78 to 81 atoms): 26 to 82 s each on 16 vCPUs (Intel Xeon).", "r²SCAN single point, 6 runs (78 to 81 atoms): 6 to 16 s each on 16 vCPUs (Intel Xeon).", "HSE06 single point, 6 runs (78 to 81 atoms): 19 to 39 s each on 16 vCPUs (Intel Xeon)."]}